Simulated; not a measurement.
{"material": "Fm-3m Pt(110) on I-42d CuInS₂(110)", "family": "metals on semiconductors and insulators", "design": {"substrate": "CuInS2", "film": "Pt", "fit": 1}, "method": "One abrupt interface between two stoichiometric slabs in vacuum, at 0 K, with the film strained to the substrate. Indices are on the axes of each space group's standard setting. Each crystal was relaxed beforehand in r²SCAN+rVV10 in VASP. The learned potential PET-MAD ranked its faces and endings, and with D3 chose the arrangement, and but for magnetic metals and some other magnets set the film's thinning and inner displacements and each slab's far face, which DFT holds as they are. r²SCAN+rVV10 in our DFT code (PAW, 480 eV, dipole correction) relaxed up to 6 Å on each side of the interface, and the same atoms of each slab alone, for up to three pairs of endings. The values are those of the pair with the highest work of separation less the cost of its two cuts, which is the potential's less what the bare slabs gain in DFT. Band edges are those of the unstrained bulk crystals in HSE06, plus any spin–orbit shift from r²SCAN in VASP, lined up by the atoms' potentials in each slab's middle, and followed to the interface along any field there.", "check_against_measurements": {"summary": "The barriers were compared with published measurements on 249 pairs, whatever face was measured and with a pair's two barriers related by its measured gap, and were 0.45 eV off for electrons and 0.53 for holes (root mean square), with the largest misses on wide gaps. Their differences between two substrates under one metal beat predicting none, though for electrons only narrowly without the gaps of over 5 eV, but those between two metals on one substrate didn't: they were 0.44 eV off against 0.38, though 70% of those measured at 0.2 eV or more had the right sign. The works were compared with those of 62 pairs, mostly from liquid drops on ceramics or glass and then raised by 28% (the median by which the solid metals' calculated surface energies exceed their liquids' measured surface tensions), and were 0.76 J/m² too high on average, most of all on nitrides, SiC and diamond, and their differences were worse than predicting none (1.04 against 0.54 J/m²). The dipole is unchecked. Where two metals' barriers were calculated to differ by 0.65 eV or more, the measured difference was typically a third of that, so a ranking of metals is the calculation's, and may not hold in real contacts. The 25 electron barriers that were calculated at 0.6 eV or less, with 1.5 eV or more for holes, were 0.5 eV too low on average. About a fifth of the library was added after this comparison: most of its magnets, ordered alloys and semimetals, every crystal of over 24 atoms, and those with Pr, Nd or a noble gas. Eleven electron barriers with those metals, seven of them Cr's, were then 0.77 eV off, or 0.43 without Cr on BN, which was 2.2 eV too low. Three more were stopped unfinished.", "properties": {"electron barrier": {"bar": "missed, with an error in a change of substrate of 0.63 eV, against a bar of 0.40 and 1.31 for predicting no change", "least_change_taken_as_resolved": "0.65 eV"}, "hole barrier": {"bar": "missed, with an error in a change of substrate of 0.80 eV, against a bar of 0.40 and 1.71 for predicting no change", "least_change_taken_as_resolved": "0.8 eV"}}, "failed": {"a barrier's change between two metals on one substrate": "an error of 0.44 eV, against a bar of 0.40 and 0.38 for predicting no change", "work of separation": "an error in a change of 1.04 J/m², against a bar of 0.45 and 0.54 for predicting no change"}}, "known_limit": "Against measurements of liquid metals on crystals with a gap, this method's works of separation did worse than predicting no change. They are those of ideal, clean faces, and can be many times the measured ones, above all on diamond, SiC and nitrides. Our DFT code often warns that a k-mesh, which is shifted off Γ, lacks the crystal's symmetry. For 107 bulk crystals with that warning, the HSE06 gaps were within 0.1 eV of VASP's. Its effect on the slabs is untested.", "warnings": ["Nothing tests how far the two crystals would react in time, or whether this interface could be grown. Other faces, endings or oxygen contents can give very different values."], "caution": "Some of these results are doubtful; see the notes after them.", "substrate": {"formula": "CuInS2", "space_group": "I-42d", "lattice_lengths_A": [5.497, 5.497, 11.102], "face": "(110)", "cells_in_the_ending": 1, "outer_planes_before_relaxing": "CuInS₂, CuInS₂ at 2.1 Å", "on_the_relaxed_bare_face": "each element's outermost atom lies at a depth of 0.0 Å for S, 0.7 Å for In and 0.8 Å for Cu", "hse06_gap_eV": 1.19, "r2scan_rvv10_gap_without_spin_orbit_coupling_eV": 0.36, "spin_orbit_coupling_included": true, "bare_ionisation_energy_eV": 5.83, "bare_electron_affinity_eV": 4.64}, "film": {"formula": "Pt", "space_group": "Fm-3m", "lattice_lengths_A": [3.935, 3.935, 3.935], "face": "(110)", "cells_in_the_ending": 1, "outer_planes_before_relaxing": "Pt, Pt at 1.4 Å, Pt at 2.8 Å", "note": "The lattice lengths are the unstrained crystal's, and the bare levels the strained film's.", "bare_work_function_eV": 5.46}, "fit": "4 cells of Pt(110) on 1 of CuInS₂(110), with [1-11] along [1-11], in 43.2 Å² and 84 atoms; the film is strained by −0.3% and −1.2% in the plane and +1.5% along its normal", "values": {"electron_barrier_eV": 0.12, "hole_barrier_eV": 1.07, "work_of_separation_J_per_m2": 2.35, "shortest_distance_across_A": 2.28, "interface_dipole_eV": 0.69}, "standard_errors": {"electron_barrier_eV": 0.2, "hole_barrier_eV": 0.2, "interface_dipole_eV": 0.2}, "definitions": {"electron_barrier_eV": "The substrate's conduction edge less the Fermi level.", "hole_barrier_eV": "The Fermi level less the substrate's valence edge.", "work_of_separation_J_per_m2": "The energy to part the interface into two relaxed slabs, with the film still strained.", "shortest_distance_across_A": "The shortest distance between an atom of the substrate and one of the film.", "interface_dipole_eV": "How far joining raises the film's levels against the substrate's, from where a common vacuum level puts them.", "standard_errors": "Rough allowances for tied endings, a field in a slab, charge in r²SCAN's bands or a semimetal's gap on the k-mesh. They aren't statistical, and leave out the method's own error."}, "search": ["the learned potential PET-MAD, with D3's dispersion, relaxed 32 placings, and has a work of separation of 2.31 J/m² for this one", "CuInS₂ ends, before relaxing and in one cell of its face, in CuInS₂, CuInS₂ at 2.1 Å"], "other_endings": [], "bonding": "shortest distance across 2.28 Å (Pt–S, the film's atom first); contacts within 1.17 times their covalent radii and 0.7 Å of both atoms' shortest: Pt–S 9.3 per nm² at 2.28–2.36 Å, Pt–Cu 4.6 per nm² at 2.62 Å, Pt–In 11.6 per nm² at 2.67–2.77 Å", "structure": {"cell_A": [[6.777, 0.0, 0.0], [-2.318, 6.368, 0.0], [0.0, 0.0, 48.0]], "symbols": "S Cu In S S Cu In S S Cu In S S Cu In S S Cu In S S Cu In S S Cu In S S Cu In S S Cu In S S Cu In S S Cu In S S Cu In S Pt Pt Pt Pt Pt Pt Pt Pt Pt Pt Pt Pt Pt Pt Pt Pt Pt Pt Pt Pt Pt Pt Pt Pt Pt Pt Pt Pt Pt Pt Pt Pt Pt Pt Pt Pt", "substrate_atoms": 48, "positions_from_the_learned_potential_A": [[5.7, 0.84, 6.89], [-0.85, 2.98, 7.56], [1.35, 6.0, 7.5], [1.05, 3.77, 6.76], [4.34, 3.92, 8.83], [2.06, 3.31, 8.75], [0.07, 0.03, 8.91], [2.33, 0.98, 9.05], [1.14, 4.06, 10.74], [1.09, 6.37, 10.85], [5.59, 3.18, 10.85], [5.59, 0.7, 10.97], [2.19, 0.7, 12.68], [0.0, 0.0, 12.8], [2.23, 3.18, 12.8], [4.55, 4.07, 12.91], [5.7, 0.89, 14.63], [-1.16, 3.18, 14.74], [3.39, -0.0, 14.74], [1.03, 3.89, 14.85], [4.42, 3.89, 16.57], [2.23, 3.18, 16.68], [0.0, 0.0, 16.68], [2.32, 0.89, 16.8], [1.16, 4.07, 18.51], [3.39, -0.0, 18.63], [-1.16, 3.18, 18.63], [5.58, 0.7, 18.74], [2.19, 0.7, 20.46], [0.0, 0.0, 20.57], [2.23, 3.18, 20.57], [4.55, 4.07, 20.68], [5.7, 0.89, 22.4], [-1.16, 3.18, 22.51], [3.39, -0.0, 22.51], [1.03, 3.89, 22.63], [4.38, 3.89, 24.28], [2.22, 3.2, 24.48], [4.45, 6.36, 24.47], [2.3, 0.92, 24.55], [1.15, 4.13, 26.27], [3.44, 0.06, 26.31], [-1.11, 3.16, 26.27], [5.63, 0.69, 26.56], [2.32, 0.76, 28.22], [-2.1, 6.26, 28.29], [1.3, 3.99, 28.75], [4.43, 3.98, 28.25], [1.2, 1.66, 41.24], [1.18, 4.05, 40.02], [-1.08, 3.25, 38.53], [1.17, 4.04, 37.12], [1.19, 1.66, 35.73], [1.17, 4.04, 34.31], [1.19, 1.63, 32.89], [1.15, 4.01, 31.55], [1.17, 1.65, 30.03], [3.48, 0.07, 41.24], [3.45, 2.45, 40.02], [1.2, 1.66, 38.53], [3.45, 2.45, 37.12], [3.47, 0.06, 35.73], [3.44, 2.45, 34.32], [3.48, 0.08, 32.88], [3.44, 2.45, 31.47], [3.44, 0.05, 30.07], [-1.07, 3.25, 41.24], [-1.09, 5.64, 40.02], [3.43, 4.84, 38.53], [-1.1, 5.64, 37.12], [-1.08, 3.25, 35.73], [-1.09, 5.64, 34.32], [-1.1, 3.23, 32.89], [-1.11, 5.64, 31.51], [-1.06, 3.28, 30.04], [3.43, 4.84, 41.24], [5.73, 0.86, 40.02], [3.47, 0.07, 38.53], [5.72, 0.86, 37.12], [3.42, 4.84, 35.73], [5.72, 0.86, 34.31], [3.43, 4.86, 32.91], [5.7, 0.9, 31.42], [3.4, 4.9, 30.16]], "relaxed_positions_A": [[5.7, 0.84, 6.89], [-0.85, 2.98, 7.56], [1.35, 6.0, 7.5], [1.05, 3.77, 6.76], [4.34, 3.92, 8.83], [2.06, 3.31, 8.75], [0.07, 0.03, 8.91], [2.33, 0.98, 9.05], [1.14, 4.06, 10.74], [1.09, 6.37, 10.85], [5.59, 3.18, 10.85], [5.59, 0.7, 10.97], [2.19, 0.7, 12.68], [0.0, 0.0, 12.8], [2.23, 3.18, 12.8], [4.55, 4.07, 12.91], [5.7, 0.89, 14.63], [-1.16, 3.18, 14.74], [3.39, 0.0, 14.74], [1.03, 3.89, 14.85], [4.42, 3.89, 16.57], [2.23, 3.18, 16.68], [0.0, 0.0, 16.68], [2.32, 0.89, 16.8], [1.16, 4.07, 18.51], [3.39, 0.0, 18.63], [-1.16, 3.18, 18.63], [5.58, 0.7, 18.74], [2.19, 0.7, 20.46], [0.0, 0.0, 20.57], [2.23, 3.18, 20.57], [4.55, 4.07, 20.68], [5.7, 0.89, 22.4], [-1.16, 3.18, 22.51], [3.39, 0.0, 22.51], [1.03, 3.89, 22.63], [4.4, 3.89, 24.29], [2.23, 3.21, 24.47], [4.44, 6.36, 24.47], [2.29, 0.93, 24.54], [1.18, 4.13, 26.29], [3.44, 0.06, 26.3], [-1.08, 3.15, 26.26], [5.63, 0.69, 26.57], [2.34, 0.74, 28.23], [-2.07, 6.22, 28.3], [1.24, 4.0, 28.81], [4.45, 3.96, 28.26], [1.2, 1.65, 41.24], [1.18, 4.03, 40.02], [-1.08, 3.24, 38.53], [1.17, 4.03, 37.12], [1.19, 1.64, 35.73], [1.18, 4.02, 34.32], [1.2, 1.62, 32.91], [1.16, 4.0, 31.57], [1.13, 1.62, 30.03], [3.48, 0.05, 41.24], [3.45, 2.44, 40.02], [1.2, 1.64, 38.53], [3.45, 2.44, 37.12], [3.47, 0.05, 35.73], [3.45, 2.43, 34.32], [3.48, 0.05, 32.9], [3.45, 2.44, 31.5], [3.44, 0.07, 30.11], [-1.07, 3.24, 41.24], [-1.09, 5.63, 40.02], [3.43, 4.83, 38.53], [-1.1, 5.62, 37.12], [-1.08, 3.24, 35.73], [-1.09, 5.62, 34.33], [-1.09, 3.22, 32.91], [-1.12, 5.63, 31.52], [-1.1, 3.24, 30.07], [3.43, 4.83, 41.24], [5.73, 0.85, 40.02], [3.47, 0.05, 38.53], [5.72, 0.85, 37.12], [3.42, 4.83, 35.73], [5.72, 0.85, 34.32], [3.44, 4.84, 32.93], [5.71, 0.88, 31.48], [3.39, 4.91, 30.14]], "largest_force_eV_per_A": 0.019}, "notes_on_the_results": {"warnings": ["The Fermi level has reached r²SCAN's own conduction band, whose carriers hold it back, so the barriers are less sure. The edges are read just behind the relaxed atoms.", "The joined cell has rearranged, moving an atom of In in CuInS₂ by 1.4 Å, and another search could end elsewhere.", "The crystals have begun to react or mix, and the values include that. These atoms have lost at least half of their shortest bonds to their own crystal, and are bonded to the other: 1 In of CuInS₂ (from S to Pt)."]}, "run_times": ["structure search with the learned potential PET-MAD and D3 (84 atoms): 169 s on 16 vCPUs (AMD EPYC).", "r²SCAN+rVV10 potentials and edges of a bulk crystal in our DFT code (8 atoms): 5 s on 16 vCPUs (AMD EPYC).", "HSE06 band edges of a bulk crystal in our DFT code (8 atoms): 9 s on 16 vCPUs (AMD EPYC).", "r²SCAN+rVV10 relaxation of a slab in our DFT code, 3 runs (36 to 84 atoms): 63 to 1,055 s each on 16 vCPUs (AMD EPYC, Intel Xeon).", "r²SCAN+rVV10 single point of a slab in our DFT code, 3 runs (36 to 84 atoms): 43 to 306 s each on 16 vCPUs (AMD EPYC, Intel Xeon)."]}